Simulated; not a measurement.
{"material": "P4/mmm CoPt(100) on Pn-3m Ag₂O(110)", "family": "metals on semiconductors and insulators", "design": {"substrate": "Ag2O", "film": "CoPt", "fit": 1}, "method": "One abrupt interface between two stoichiometric slabs in vacuum, at 0 K, with the film strained to the substrate. Indices are on the axes of each space group's standard setting. Each crystal was relaxed beforehand in r²SCAN+rVV10 in VASP. The learned potential PET-MAD ranked its faces and endings, and with D3 chose the arrangement, and but for magnetic metals and some other magnets set the film's thinning and inner displacements and each slab's far face, which DFT holds as they are. r²SCAN+rVV10 in our DFT code (PAW, 480 eV, dipole correction) relaxed up to 6 Å on each side of the interface, and the same atoms of each slab alone, for up to three pairs of endings. The values are those of the pair with the highest work of separation less the cost of its two cuts, which is the potential's less what the bare slabs gain in DFT. Band edges are those of the unstrained bulk crystals in HSE06, plus any spin–orbit shift from r²SCAN in VASP, lined up by the atoms' potentials in each slab's middle, and followed to the interface along any field there.", "check_against_measurements": {"summary": "The barriers were compared with published measurements on 249 pairs, whatever face was measured and with a pair's two barriers related by its measured gap, and were 0.45 eV off for electrons and 0.53 for holes (root mean square), with the largest misses on wide gaps. Their differences between two substrates under one metal beat predicting none, though for electrons only narrowly without the gaps of over 5 eV, but those between two metals on one substrate didn't: they were 0.44 eV off against 0.38, though 70% of those measured at 0.2 eV or more had the right sign. The works were compared with those of 62 pairs, mostly from liquid drops on ceramics or glass and then raised by 28% (the median by which the solid metals' calculated surface energies exceed their liquids' measured surface tensions), and were 0.76 J/m² too high on average, most of all on nitrides, SiC and diamond, and their differences were worse than predicting none (1.04 against 0.54 J/m²). The dipole is unchecked. Where two metals' barriers were calculated to differ by 0.65 eV or more, the measured difference was typically a third of that, so a ranking of metals is the calculation's, and may not hold in real contacts. The 25 electron barriers that were calculated at 0.6 eV or less, with 1.5 eV or more for holes, were 0.5 eV too low on average. About a fifth of the library was added after this comparison: most of its magnets, ordered alloys and semimetals, every crystal of over 24 atoms, and those with Pr, Nd or a noble gas. Eleven electron barriers with those metals, seven of them Cr's, were then 0.77 eV off, or 0.43 without Cr on BN, which was 2.2 eV too low. Three more were stopped unfinished.", "properties": {"electron barrier": {"bar": "missed, with an error in a change of substrate of 0.63 eV, against a bar of 0.40 and 1.31 for predicting no change", "least_change_taken_as_resolved": "0.65 eV"}, "hole barrier": {"bar": "missed, with an error in a change of substrate of 0.80 eV, against a bar of 0.40 and 1.71 for predicting no change", "least_change_taken_as_resolved": "0.8 eV"}}, "failed": {"a barrier's change between two metals on one substrate": "an error of 0.44 eV, against a bar of 0.40 and 0.38 for predicting no change", "work of separation": "an error in a change of 1.04 J/m², against a bar of 0.45 and 0.54 for predicting no change"}}, "known_limit": "Against measurements of liquid metals on crystals with a gap, this method's works of separation did worse than predicting no change. They are those of ideal, clean faces, and can be many times the measured ones, above all on diamond, SiC and nitrides.", "warnings": ["Nothing tests how far the two crystals would react in time, or whether this interface could be grown. Other faces, endings or oxygen contents can give very different values."], "caution": "Some of these results are doubtful; see the notes after them.", "substrate": {"formula": "Ag2O", "space_group": "Pn-3m", "lattice_lengths_A": [4.729, 4.729, 4.729], "face": "(110)", "cells_in_the_ending": 1, "outer_planes_before_relaxing": "Ag, Ag₂O₂ at 1.7 Å (the cut goes through a plane of Ag₂, and leaves it partly filled, with Ag)", "on_the_relaxed_bare_face": "each element's outermost atom lies at a depth of 0.0 Å for Ag and 0.6 Å for O", "hse06_gap_eV": 1.03, "r2scan_rvv10_gap_without_spin_orbit_coupling_eV": 0.24, "spin_orbit_coupling_included": true, "bare_ionisation_energy_eV": 4.98, "bare_electron_affinity_eV": 3.95}, "film": {"formula": "CoPt", "space_group": "P4/mmm", "lattice_lengths_A": [2.672, 2.672, 3.711], "face": "(100)", "cells_in_the_ending": 1, "outer_planes_before_relaxing": "Co, Pt at 1.3 Å, Co at 2.7 Å", "on_the_relaxed_bare_face": "each element's outermost atom lies at a depth of 0.0 Å for Co and 0.9 Å for Pt", "note": "The lattice lengths are the unstrained crystal's, and the bare levels the strained film's.", "bare_work_function_eV": 4.63}, "fit": "3 cells of CoPt(100) on 1 of Ag₂O(110), with [011] along [001], in 31.6 Å² and 72 atoms; the film is strained by +4.0% and +2.2% in the plane and −3.4% along its normal", "values": {"electron_barrier_eV": 0.06, "hole_barrier_eV": 0.97, "work_of_separation_J_per_m2": 2.87, "shortest_distance_across_A": 1.85, "interface_dipole_eV": 0.62}, "standard_errors": {"electron_barrier_eV": 0.2, "hole_barrier_eV": 0.2, "interface_dipole_eV": 0.2}, "definitions": {"electron_barrier_eV": "The substrate's conduction edge less the Fermi level.", "hole_barrier_eV": "The Fermi level less the substrate's valence edge.", "work_of_separation_J_per_m2": "The energy to part the interface into two relaxed slabs, with the film still strained.", "shortest_distance_across_A": "The shortest distance between an atom of the substrate and one of the film.", "interface_dipole_eV": "How far joining raises the film's levels against the substrate's, from where a common vacuum level puts them.", "standard_errors": "Rough allowances for tied endings, a field in a slab, charge in r²SCAN's bands or a semimetal's gap on the k-mesh. They aren't statistical, and leave out the method's own error."}, "search": ["the learned potential PET-MAD, with D3's dispersion, relaxed 32 placings of 2 pairs of endings, and has a work of separation of 3.55 J/m² for this one", "Ag₂O ends, before relaxing and in one cell of its face, in Ag, Ag₂O₂ at 1.7 Å (the cut goes through a plane of Ag₂, and leaves it partly filled, with Ag)", "CoPt ends, before relaxing and in one cell of its face, in Co, Pt at 1.3 Å, Co at 2.7 Å", "CoPt's (100) is (110) on the fcc-like axes that are often used for it", "the potential has no spin, and was given Ni in place of Co", "in the search, ferromagnetic CoPt kept its bulk's structure throughout"], "other_endings": ["in the same DFT with CoPt ending in Pt, Co at 1.3 Å, Pt at 2.7 Å, which ranks 1.04 J/m² behind: electron barrier 0.35 eV, hole barrier 0.68 eV, dipole +0.45 eV and work of separation 2.29 J/m², with a bare work function of 4.75 eV for CoPt and Pt–O nearest across (its joined cell's furthest atom, of Ag, moved 1.29 Å; less sure, for charge in r²SCAN's own bands, a rearranged joined cell and a rearranged bare slab)"], "bonding": "shortest distance across 1.85 Å (Co–O, the film's atom first); contacts within 1.17 times their covalent radii and 0.7 Å of both atoms' shortest: Co–O 9.5 per nm² at 1.85–1.90 Å, Pt–O 3.2 per nm² at 2.21 Å, Pt–Ag 6.3 per nm² at 2.82–2.89 Å", "structure": {"cell_A": [[4.729, 0.0, 0.0], [0.0, 6.687, 0.0], [0.0, 0.0, 48.0]], "symbols": "Ag Ag Ag O O Ag Ag Ag Ag O O Ag Ag Ag Ag O O Ag Ag Ag Ag O O Ag Ag Ag Ag O O Ag Ag Ag Ag O O Ag Ag Ag Ag O O Ag Pt Co Pt Co Pt Co Pt Co Pt Co Pt Co Pt Co Pt Co Pt Co Pt Co Pt Co Pt Co Pt Co Pt Co Pt Co", "substrate_atoms": 42, "positions_from_the_learned_potential_A": [[2.15, 0.01, 7.1], [3.85, 1.83, 8.04], [3.86, 4.88, 8.03], [0.09, 0.02, 7.77], [2.53, 3.36, 7.85], [1.35, 3.36, 9.51], [1.01, 0.01, 9.68], [3.59, 5.02, 11.22], [3.59, 1.69, 11.22], [0.09, 3.36, 11.16], [2.38, 0.01, 11.24], [1.18, 0.0, 12.9], [1.18, 3.34, 12.9], [3.55, 1.67, 14.57], [3.55, 5.02, 14.57], [0.0, 0.0, 14.57], [2.36, 3.34, 14.57], [1.18, 3.34, 16.24], [1.18, 0.0, 16.24], [3.55, 5.02, 17.91], [3.55, 1.67, 17.91], [0.0, 3.34, 17.91], [2.36, 0.0, 17.91], [1.18, 0.0, 19.58], [1.18, 3.34, 19.58], [3.55, 1.67, 21.26], [3.55, 5.02, 21.26], [0.0, 0.0, 21.26], [2.36, 3.34, 21.26], [1.18, 3.34, 22.93], [1.18, 0.0, 22.93], [3.42, 4.97, 24.56], [3.56, 1.52, 24.42], [4.67, 3.31, 24.55], [2.21, 6.64, 24.72], [0.68, 0.4, 26.29], [1.69, 2.98, 25.84], [3.12, 0.76, 27.78], [3.98, 3.16, 27.11], [4.25, 5.38, 27.47], [0.85, 2.42, 28.69], [1.77, 5.0, 27.8], [1.69, 5.17, 40.9], [4.05, 5.17, 39.61], [1.69, 5.17, 38.32], [4.05, 5.17, 37.03], [1.69, 5.17, 35.74], [4.05, 5.17, 34.45], [1.69, 5.17, 33.16], [4.05, 5.17, 31.87], [1.69, 5.17, 30.58], [4.05, 5.17, 29.29], [3.26, 0.71, 40.9], [0.9, 0.71, 39.61], [3.26, 0.71, 38.32], [0.9, 0.71, 37.03], [3.26, 0.71, 35.74], [0.9, 0.71, 34.45], [3.26, 0.71, 33.16], [0.9, 0.71, 31.87], [3.26, 0.71, 30.58], [0.9, 0.71, 29.29], [0.11, 2.94, 40.9], [2.48, 2.94, 39.61], [0.11, 2.94, 38.32], [2.48, 2.94, 37.03], [0.11, 2.94, 35.74], [2.48, 2.94, 34.45], [0.11, 2.94, 33.16], [2.48, 2.94, 31.87], [0.11, 2.94, 30.58], [2.48, 2.94, 29.29]], "relaxed_positions_A": [[2.15, 0.01, 7.1], [3.85, 1.83, 8.04], [3.86, 4.88, 8.03], [0.09, 0.02, 7.77], [2.53, 3.36, 7.85], [1.35, 3.36, 9.51], [1.01, 0.01, 9.68], [3.59, 5.02, 11.22], [3.59, 1.69, 11.22], [0.09, 3.36, 11.16], [2.38, 0.01, 11.24], [1.18, 0.0, 12.9], [1.18, 3.34, 12.9], [3.55, 1.67, 14.57], [3.55, 5.02, 14.57], [0.0, 0.0, 14.57], [2.36, 3.34, 14.57], [1.18, 3.34, 16.24], [1.18, 0.0, 16.24], [3.55, 5.02, 17.91], [3.55, 1.67, 17.91], [0.0, 3.34, 17.91], [2.36, 0.0, 17.91], [1.18, 0.0, 19.58], [1.18, 3.34, 19.58], [3.55, 1.67, 21.26], [3.55, 5.02, 21.26], [0.0, 0.0, 21.26], [2.36, 3.34, 21.26], [1.18, 3.34, 22.93], [1.18, 0.0, 22.93], [3.46, 4.98, 24.57], [3.61, 1.52, 24.26], [4.71, 3.32, 24.58], [2.23, 6.65, 24.69], [0.59, 0.35, 26.16], [1.77, 2.89, 25.82], [2.99, 0.83, 27.65], [4.05, 3.22, 27.14], [4.31, 5.5, 27.56], [0.9, 2.32, 28.64], [1.82, 4.94, 27.71], [1.68, 5.18, 40.97], [4.04, 5.18, 39.68], [1.68, 5.18, 38.39], [4.04, 5.18, 37.1], [1.68, 5.18, 35.81], [4.04, 5.18, 34.52], [1.69, 5.18, 33.18], [4.07, 5.18, 31.9], [1.69, 5.16, 30.52], [4.03, 5.19, 29.36], [3.26, 0.72, 40.97], [0.89, 0.72, 39.68], [3.26, 0.72, 38.39], [0.89, 0.72, 37.1], [3.26, 0.72, 35.81], [0.89, 0.72, 34.52], [3.26, 0.71, 33.18], [0.89, 0.73, 31.96], [3.24, 0.7, 30.52], [0.84, 0.6, 29.45], [0.1, 2.95, 40.97], [2.47, 2.95, 39.68], [0.1, 2.95, 38.39], [2.47, 2.95, 37.1], [0.1, 2.95, 35.81], [2.47, 2.95, 34.52], [0.08, 2.97, 33.18], [2.47, 2.93, 31.97], [0.05, 2.98, 30.57], [2.49, 2.94, 29.45]], "largest_force_eV_per_A": 0.049}, "notes_on_the_results": {"warnings": ["Ag₂O's bare levels, and so the dipole, are those of its partly filled plane, and may be far from a real surface's. So may the line-up, where the crystals hardly bond.", "The Fermi level has reached r²SCAN's own conduction band, whose carriers hold it back, so the barriers are less sure. The edges are read just behind the relaxed atoms.", "The joined cell has rearranged, moving an atom of Ag in Ag₂O by 2.7 Å, and another search could end elsewhere.", "The crystals have begun to react or mix, and the values include that. These atoms have lost at least half of their shortest bonds to their own crystal, and are bonded to the other: 1 Ag of Ag₂O (from O to Co) and 1 O of Ag₂O (from Ag to Co).", "Alone, the slab of Ag₂O has rearranged, moving an atom of Ag by 1.3 Å. Its bare levels are that slab's, and the work is measured against it."]}, "run_times": ["structure search with the learned potential PET-MAD and D3 (72 atoms): 173 s on 16 vCPUs (AMD EPYC).", "r²SCAN+rVV10 potentials and edges of a bulk crystal in our DFT code (6 atoms): 4 s on 16 vCPUs (AMD EPYC).", "HSE06 band edges of a bulk crystal in our DFT code (6 atoms): 6 s on 16 vCPUs (AMD EPYC).", "r²SCAN+rVV10 relaxation of a slab in our DFT code, 5 runs (30 to 72 atoms): 151 to 3,485 s each on 16 vCPUs (Intel Xeon).", "r²SCAN+rVV10 single point of a slab in our DFT code, 2 runs (72 atoms): 364 to 544 s each on 60 vCPUs (AMD EPYC, Intel Xeon).", "r²SCAN+rVV10 single point of a slab in our DFT code, 3 runs (30 to 42 atoms): 96 to 323 s each on 16 vCPUs (Intel Xeon)."]}